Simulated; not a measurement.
{"formula": "La5Si2B8", "space_group": "P4/mbm", "property": "orbital make-up of the electronic states", "method": {"name": "r²SCAN, with Löwdin's projections of the states", "program": "our DFT code", "known_error": "In our tests on 61 crystals, our DFT code and VASP agreed within 0.05 eV on a centre and 1 point on a share nine times in ten, but another choice of orbitals often changes a share by 10 to 60% of itself, and typically moves a centre by 0.1 eV, or by 0.3 for an early metal's d and 0.7 for a metal's p."}, "notes": ["Our DFT code projects the states on free atoms' orbitals, made orthogonal by Löwdin's method, and our own script averages over energy, so counts and shares are approximate.", "A shell's centre is the mean energy of the middle 80% of its filled states, over all its element's atoms, and its marks are the means around their 10% and 90% points. Its count includes its share of the bonds, so a formally empty shell has one too.", "Energies are from the Fermi level, and states are counted down to −12 eV, or −17 for La 5d, Si 3p and B 2p. A shell may have gaps between its marks, so its centre is a mean and needn't be a level. Weight in a distant band can pull a mark far out, and the centre too.", "Densities of states are of both spins, and are converged to about 5%, except beside narrow peaks and in dips. Those at the Fermi level are averaged over about 0.1 eV, so beside a steep edge they take in its tail.", "The rest of the states lies in shells that aren't named, such as most elements' outer s, or in no orbital, as between the atoms. Most metals' empty p shells aren't projected on, so their neighbours' counts and shares take in part of that weight.", "The d shell of La is wide enough to take in part of the neighbours' states, so its weight in the filled states and at the Fermi level can be too high.", "The f shell of La is empty in the free atom, so its count is mixed in from other states, and its weight in the filled states and at the Fermi level depends much on the projection."], "values": {"filled_shells": {"La 5d": {"electrons_per_atom": 2.0, "centre_eV": -2.64, "lower_mark_eV": -7.8, "upper_mark_eV": -0.4}, "La 4f": {"electrons_per_atom": 0.2, "centre_eV": -1.78, "lower_mark_eV": -5.5, "upper_mark_eV": -0.2}, "Si 3p": {"electrons_per_atom": 3.0, "centre_eV": -2.08, "lower_mark_eV": -5.0, "upper_mark_eV": -0.6}, "B 2p": {"electrons_per_atom": 2.3, "centre_eV": -4.27, "lower_mark_eV": -10.6, "upper_mark_eV": -1.2}}, "states_at_the_fermi_level_per_eV_per_atom": 0.36, "mean_states_per_eV_per_atom_in_ranges_from_the_fermi_level": {"−1.5 to 0 eV": 0.39, "−0.3 to 0 eV": 0.45, "0 to 0.3 eV": 0.24, "0 to 1.5 eV": 0.37}, "shares_at_the_fermi_level_percent": {"La 5d": 48, "B 2p": 22, "Si 3p": 16, "La 4f": 8, "the rest": 6}, "states_at_the_fermi_level_per_eV_per_atom_of_its_element": {"La 5d": 0.52, "La 4f": 0.084, "Si 3p": 0.42, "B 2p": 0.15}}, "structure": {"cell": {"a": 7.468, "c": 8.986}, "sites": [["La", "2a", 0, 0, 0], ["La", "8k", 0.1795, 0.6795, 0.2794], ["Si", "4g", 0.3902, 0.8902, 0], ["B", "4e", 0, 0, 0.3572], ["B", "4h", 0.4068, 0.9068, 0.5], ["B", "8j", 0.0394, 0.1698, 0.5]], "relaxed_in": "r²SCAN", "starting_structure": "a guess, made by putting other elements into another crystal's structure, and relaxing or resizing it with learned potentials"}, "ground_state": {"method": "r²SCAN", "program": "our DFT code", "energy_above_hull_meV_per_atom": 54, "magnetic_order": "none"}, "notes_on_the_results": {"notes": ["Within 1.5 eV of the Fermi level the density of states, per eV and atom and averaged over about 0.1 eV, is highest (0.49) at −1.15 eV. Within 1.5 eV of the Fermi level it is lowest (0.24) at +0.20 eV."]}, "run_times": {"this_property": ["Our DFT code, r²SCAN single point with density of states (30 atoms, 100 k-points, 648-point k-mesh for the density of states): 56 s on 16 vCPUs (AMD EPYC)."]}}